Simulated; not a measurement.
{"film": "amorphous Ga–Zn oxide (Ga:Zn = 5:1)", "defect": "an added N₂ molecule", "series": "N₂ molecules in amorphous Ga–Zn oxide (Ga:Zn = 5:1), from site to site", "method": "Plane-wave PAW DFT in our DFT code, at the one k-point (¼, ¼, ¼) and at the film's own fixed lattice. r²SCAN found the structures, with the middle of a smooth cutoff at 330 eV in the searches and then at 540 eV. HSE06, DD-PBE0 and HISS are single points at those structures, at 510 eV. DD-PBE0 has 1/ε∞ = 0.309 of exact exchange, by the film's calculated ε∞, and HISS is a double range-separated hybrid. An even number of electrons was relaxed without spin, and then tested for a lower magnetic state in r²SCAN, but not in the hybrids. \"HSE06, relaxed\" is no single point, but has each structure converged again in HSE06. At each charge DFT relaxed starting structures about the site. Where a first round of those gave a form of the wanted sort, with an even number of electrons, a learned potential proposed more. The lowest form of that sort was taken, which needn't be the lowest in the cell. Where hops were searched, it then settled, step by step, into any lower minimum that it reaches with its charge kept, either over less than 0.2 eV or, if that minimum is no hop away, by a way no higher than its lowest hop. The film wasn't annealed about it. Only whole, neutral N₂ was searched. The first starts lay within about 3.5 Å of the chosen O, and were followed wherever they relaxed to. No dispersion correction was added, which would lower a molecule's energy in the film. Its turning and rattling are treated as harmonic vibrations, which is crude in a wide void. A hop moves the defect by over 1.5 Å, or changes which anions are bonded to each other. It keeps its charge all the way, and in r²SCAN has a barrier back of at least 0.15 eV. Ways on which the charge leaves for a band weren't aimed at, and don't count. A hop may only cross the void that it's in, and leaving that can take several times as much, so the lowest doesn't show how mobile it is. It starts beside its cell's widest void, so the barriers to leaving that are probably higher than those between narrower places. A hop's barrier is r²SCAN's highest saddle over the start, with no zero-point energy or correction for images. Where it has several, those within 0.1 eV of that one were tested too, and some lower ones, as where its prefactor is large. Its rate adds the waiting time over any of them that lengthens the wait by a quarter or more in some method. An untested one may still be the slowest. A rate is along that one way, and counts no time in any minimum but the start. A hop's end may fall further. A single hop may be undone, so these aren't the activation energies of diffusion. Climbing-image nudged elastic bands (NEBs) ran towards the likeliest neighbouring minima. A saddle was sought at each hump, and any that converged was relaxed down both sides, until saddles, or NEBs with no hump, joined the two ends, or a few rounds had run. The lowest hops found are given, with each sort of end in turn. Rates are from harmonic transition-state theory with quantum modes and no thermal expansion, times Skodje and Truhlar's tunnelling factor for a parabolic barrier. A prefactor is one saddle's rate divided by exp(−barrier/kT), so it includes the zero-point energy, which the barrier leaves out. Every method's rate has r²SCAN's prefactor, in which any other mode within 15 cm⁻¹ of zero counts as 15. The modes are the whole cell's, at the lower cutoff. Structures and charges are r²SCAN's. A way that was still unjoined after a few rounds of NEBs was dropped, unless those put it under every joined hop, in which case more were run. In, Ga and Zn count as bonded to O, F or N within 2.65, 2.35 and 2.5 Å, and to Cl within 0.35 more. Two anions are bonded within 2.1 Å, or 2.3 with Cl. A metal's count of O leaves out an added O₂. Its bond to O is broken or made if it passes that length by 0.15 Å on both sides.", "film's_making": "The film is modelled by 8 cubic, periodic and stoichiometric cells of 174 atoms, with no surface and no hydrogen of their own. A learned potential cooled each from a melt, at 10 K/ps from 1,900 to 700 K, at no pressure. r²SCAN relaxed the cells to zero pressure, though a cube keeps a shear stress of about 1 GPa, and aged them: it put a vacancy (neutral, and +2) or a proton at each O, or a hydride beside each metal atom, relaxed, undid that and relaxed again, and kept any form that was over 0.04 eV lower with no O–O or metal–metal bond. A wider search can still find lower ones. A sputtered or ALD film isn't made so, and its structure may differ.", "known_errors": "At 14 sites of seven such defects in two compositions, r²SCAN's search was repeated with about twice the starts and paths. Two, of F and Cl in an O's place, found lower starts and hadn't ended. Of the others' 14 lowest barriers, eight stayed within 0.05 eV, and six fell, by 3 to 23%, so a lower hop is often missed. Converged again in cells four times as large, in r²SCAN at the lower cutoff, 13 barriers moved by 0.06 eV (root mean square; 4% of their mean), and one of them by about 20%. Another, which moves 26 atoms, didn't converge there. At the same structures, 94 r²SCAN barriers, none of them O₂'s, differed in VASP by 0.05 eV (root mean square; 4% of their mean), and the oxide ion's by 9%. Against the RPA at the same structures, 131 barriers of F, Cl, N₂ and the oxide ion differed by 8% in r²SCAN, 4% in HSE06, 5% in DD-PBE0 and 14% in HISS (root mean squares, over their mean of 1.3 eV). These defects' prefactors weren't tested, and nor was the harmonic approximation.", "lab_check": "We know of no measured barrier or rate that is surely this defect's, so these values are unchecked.", "cell": {"atoms": "Ga60 Zn12 O102", "side_Å": 12.78, "film's_density_g/cm³": 5.2}, "site": "cell 6, site 99, an O that was chosen beside its cell's widest void", "charges": [{"charge": "0", "start": {"it_is": "an N₂ molecule", "bonds": ["N–N at 1.094 Å"], "its_anions": [{"atom": "N", "its_metals_(and_how_many_O_each_has)": "none", "Bader_charge_e": -0.02}, {"atom": "N", "its_metals_(and_how_many_O_each_has)": "Zn at 2.44 Å (4 O)", "Bader_charge_e": -0.07}]}, "search": "12 relaxations at neighbouring places, 18 NEBs and 18 saddles, some of which may be the same", "hops": [{"hop": "N₂ moves to another place", "its_move_Å": 2.07, "saddles_on_the_way": 1, "film's_change": {"furthest_move": "N by 2.22 Å", "move_over_0.5_Å": "2 N, 4 O and 1 Zn", "bonds_broken": "1 Zn–O", "bonds_made": "2 Ga–O and 2 Zn–O"}, "saddle": {"its_unstable_mode_moves_most": "O", "bonds": ["N–N at 1.095 Å"], "its_anions": [{"atom": "N", "its_metals_(and_how_many_O_each_has)": "Zn at 2.42 Å (4 O)", "Bader_charge_e": -0.02}, {"atom": "N", "its_metals_(and_how_many_O_each_has)": "none", "Bader_charge_e": -0.07}], "moving_O's_metals": "Ga at 1.82 Å (4 O), Zn at 1.95 Å (4 O)", "atoms_within_3.5_Å_of_the_moving_O_xyz": "O 0.00 0.00 0.00; Ga -1.51 0.02 1.02; Zn 0.92 -1.22 -1.21; N 0.41 -1.92 1.69; Ga -0.64 1.15 -2.23; Zn 2.35 0.39 1.15; N 1.22 -2.18 1.00; O -1.21 1.72 1.87; O 0.17 -0.45 -2.79; O 2.71 -0.44 -0.90; O -2.94 -0.11 -0.21; O 1.00 2.12 -1.87; O -1.71 2.34 -1.07; O -2.32 -1.13 2.25; Zn 2.76 1.48 -1.54", "imaginary_wavenumber_cm⁻¹": 118}, "end": {"it_is": "an N₂ molecule", "bonds": ["N–N at 1.094 Å"], "its_anions": [{"atom": "N", "its_metals_(and_how_many_O_each_has)": "Zn at 2.31 Å (4 O)", "Bader_charge_e": -0.03}, {"atom": "N", "its_metals_(and_how_many_O_each_has)": "none", "Bader_charge_e": -0.06}]}, "end_over_the_start_eV": {"r²SCAN": 0.24, "HSE06": 0.31, "DD-PBE0": 0.33, "HISS": 0.46, "HSE06, relaxed": 0.31}, "barrier_eV": {"r²SCAN": 0.61, "HSE06": 0.66, "DD-PBE0": 0.68, "HISS": 0.76, "HSE06, relaxed": 0.66}, "barrier's_range_across_methods": {"eV": 0.15, "percent_of_their_mean": 23}, "zero-point_change_eV": -0.03, "rates": {"100 °C": {"prefactor_THz": 9.8, "log10_of_the_rate_per_second": {"r²SCAN": 4.8, "HSE06": 4.1, "DD-PBE0": 3.9, "HISS": 2.7, "HSE06, relaxed": 4.1}, "range_in_decades": 2.1}, "250 °C": {"prefactor_THz": 8.9, "log10_of_the_rate_per_second": {"r²SCAN": 7.1, "HSE06": 6.6, "DD-PBE0": 6.4, "HISS": 5.6, "HSE06, relaxed": 6.6}, "range_in_decades": 1.5}, "400 °C": {"prefactor_THz": 8.6, "log10_of_the_rate_per_second": {"r²SCAN": 8.4, "HSE06": 8.0, "DD-PBE0": 7.9, "HISS": 7.2, "HSE06, relaxed": 8.0}, "range_in_decades": 1.1}}}], "barriers_of_the_other_hops_that_were_found,_in_r²SCAN_at_the_lower_cutoff_eV": [1.86, 3.1]}], "note_on_the_runs": "A run of rough relaxations has up to four, with the time of all and the steps of the longest.", "run_times": ["rough r²SCAN relaxations of a search, in our DFT code, 3 runs (176 atoms): 551 to 959 s each on 4 vCPUs (AMD EPYC).", "rough r²SCAN bands, with their saddles and descents, in our DFT code, 18 runs (176 atoms): 634 to 5,232 s each on 4 vCPUs (AMD EPYC, Intel Xeon).", "r²SCAN saddle search and single point, in our DFT code (176 atoms): 337 s on 8 vCPUs (Intel Xeon).", "single points in HSE06, DD-PBE0, HISS, with the search for lower states, in our DFT code, 2 runs (176 atoms): 41 to 55 s each on one H100.", "HSE06 saddle search and single point, in our DFT code (176 atoms): 27 s on one H100.", "r²SCAN relaxation and single point, in our DFT code (176 atoms): 162 s on 8 vCPUs (AMD EPYC).", "HSE06 relaxation and single point, in our DFT code (176 atoms): 23 s on one H100.", "the whole cell's rough r²SCAN force constants, by finite differences, in our DFT code, 2 runs (176 atoms): 238 to 273 s each on one H100."]}